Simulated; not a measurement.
{"formula": "EuY3S6", "space_group": "P2_1/m", "property": "plasma frequency and Fermi velocity", "method": {"name": "r²SCAN", "program": "The DFT code and BoltzTraP2 26.3.1", "known_error": "In our tests on 28 metals, its plasma frequencies missed the measured ones by 13% in the median and were mostly too high, most of all in the magnets Fe and FeSn, at 1.7 and 2.6 times the measured."}, "notes": ["BoltzTraP2 interpolated the bands from 325 irreducible k-points. The sums over the Fermi surface are at 300 K, without spin–orbit coupling. The plasma frequency is Drude's, unscreened. All electrons are taken to have one mean free path λ, which isn't calculated. Correlations that make electrons heavier are left out.", "These are the figures of the magnetic order that is given, and can change much with that order.", "The remaining notes are on the crystal's structure and ground state.", "r²SCAN puts Eu's filled 4f levels too high, which narrows the gap of a compound of divalent Eu or closes it, and its volume can be 5% too small.", "r²SCAN can choose the wrong magnetic order in a metal."], "caution": "The crystal's structure or ground state is in some doubt; see the notes after the results.", "values": {"plasma_frequency_eV": 0.76, "rms_fermi_velocity_1e5_m_per_s": 0.9, "resistivity_times_mean_free_path_1e-16_ohm_m2": 106, "lowest_plasma_frequency_eV": 0.6, "highest_plasma_frequency_eV": 0.84, "resistivity_times_mean_free_path_along_best_axis_1e-16_ohm_m2": 69.1, "resistivity_times_mean_free_path_along_worst_axis_1e-16_ohm_m2": 196, "spin_polarisation_of_current_percent": -28}, "structure": {"cell": {"a": 11.052, "b": 3.99, "c": 11.365, "beta": 108.47}, "sites": [["Eu", "2e", 0.047, 0.25, 0.1909], ["Y", "2e", 0.1601, 0.25, 0.5844], ["Y", "2e", 0.4373, 0.25, 0.333], ["Y", "2e", 0.6815, 0.25, 0.0024], ["S", "2e", 0.1197, 0.25, 0.9607], ["S", "2e", 0.3967, 0.25, 0.5609], ["S", "2e", 0.4769, 0.25, 0.1124], ["S", "2e", 0.738, 0.25, 0.7727], ["S", "2e", 0.802, 0.25, 0.2507], ["S", "2e", 0.917, 0.25, 0.5931]], "relaxed_in": "r²SCAN", "starting_structure": "a guess, made by putting other elements into another crystal's structure, and relaxing or resizing it with learned potentials"}, "ground_state": {"method": "r²SCAN", "program": "dft", "energy_above_hull_meV_per_atom": 34, "magnetic_order": "ferromagnetic", "kind_of_order_is_decided_in_this_method": false}, "notes_on_the_results": {"notes": ["The plasma frequency is 0.84 eV along b, 0.82 at 8° from [10−1] and 0.60 at 7° from [101], with a root mean square of 0.76.", "The resistivity times λ is 69.1 × 10⁻¹⁶ Ω m² along b, 114 at 13° from a and 196 at 13° from the normal to the ab plane, with a harmonic mean of 106.", "The mean plasma frequency is 0.46 eV for the majority spin and 0.61 eV for the minority spin, which add in squares. In these sums the two spins have 0.58 and 0.07 states per eV and atom, with root-mean-square velocities of 0.57 and 2.22 × 10⁵ m/s. With one relaxation time, the current's spin polarisation is 28%, in favour of the minority spin.", "The remaining notes are on the crystal's structure and ground state.", "The magnetic order is undecided, since the lowest states are too close to rank with confidence."]}, "run_times": {"this_property": ["r²SCAN single point with band energies, 5 runs (20 atoms, 192 k-points, spin-polarised): from 33 s (bands at 130 k-points) to 3.3 min (bands at 320 k-points) on 16 vCPUs, summing to 8.6 min.", "BoltzTraP2, band interpolation and Boltzmann transport, 3 runs (20 atoms, 16 bands): from 3 s (49 irreducible k-points) to 4 s (325 irreducible k-points) on 4 vCPUs (AMD EPYC), summing to 10 s.", "Together these used 2.3 vCPU-hours."]}}